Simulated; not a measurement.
{"property": "nucleation of a metal on a surface: a small cluster, flat against heaped", "metal": "In", "atoms": 4, "substrate": "monolayer WSe₂", "series": ["In clusters on monolayer WSe₂, by the number of atoms", "Clusters of 4 atoms on monolayer WSe₂, by the metal", "Clusters of 4 In atoms, by the substrate"], "slab": "It's one free-standing layer. Its cell has 48 atoms.", "method": "Plane-wave PAW DFT, with a dipole correction, a 2×2 k-mesh and 0.03 eV of Gaussian smearing, from which the energies are extrapolated to none. r²SCAN+rVV10 (cutoff 450 eV) chose the structures. PBEsol (420 eV) and rev-vdW-DF2 (420 eV) relaxed those again wherever they give a value, with no wider search. Each of these has its own lattice constant. HSE06+D3(BJ) (420 eV) gives single points on r²SCAN+rVV10's structures. In the DFT code each final energy had a search for lower electronic states with collinear spins, which doesn't try every magnetic order. There is no spin–orbit, zero-point or thermal term, and no vibrations were calculated. The free atom is in each method's lowest state, which needn't be the real atom's.", "search": "The learned potentials PET-MAD-S v1.6.0 and PET-OMat-S v1.0.0 (with D3) and a third one relaxed 450 random, grown and altered starts, and any that split or came within 4.3 Å of its periodic image was dropped. r²SCAN+rVV10 at 450 eV on a 1×1 k-mesh shifted off Γ began to relax 19 of their low structures, and went on with 8, of which 4 had the full settings. A potential also chose some of the relaxations' steps, but every structure here ends on DFT's own forces (at most 0.06 eV/Å, or 0.08 in the other relaxed methods).", "definitions": "A cluster is heaped if an atom sits on top of others, or stands over 1.2 Å above one and clearly further from the slab, so an upright one counts. Any other is called flat, and can be tilted, puckered or even three-dimensional. Either may be a saddle. One under which a bond of the slab has parted counts apart, as reacted. Reactions, alloying and defects weren't searched for. But for their difference, the energies are of the lower of flat and heaped, and a positive binding is a gain.", "known_errors": "This method missed our own marks against measurements. In r²SCAN+rVV10, dimers' binding on metals had a median error of 47% (0.09 eV; always guessing the measured median gives 34%), too strong in 6 of 14, with the right sign in 10 of 11 changes over 0.1 eV. Lone atoms' binding, nearly all on metals, had a median error of 26% (0.53 eV; always guessing the measured median gives 15%), too strong in 21 of 26, with the right sign in 48 of 62 changes over 0.1 eV. Whether the flat cluster of six is the lower gave the observed wetting in 50 of 59 pairs, and wrongly said 'wets' in 9 and 'does not wet' in 0, while guessing that metals alone are wetted gets 50. No nitride, silica or passivated face was among these. A search of twice the effort from another seed, on 25 random pairs of this sort, ended over 0.1 eV lower for 8 of 129 structures and as much higher for 1 (by at most 1.2 eV, or 11% of that one's binding against free atoms). It found 6 forms that the first hadn't, and missed 3. With a denser mesh (and a metal one layer thicker) or a wider sheet, the binding per atom of 12 clusters of four against free atoms moved by at most 0.09 eV (2%). Heaped less flat moved by at most 0.11 eV (10% of its mean size), but for one case whose new search missed the lowest heap, by 2.0 eV.", "doubts": ["Some of these results are doubtful; see the notes after them."], "energies_eV": {"heaped less flat, for the whole cluster (positive if flat is lower)": {"r²SCAN+rVV10": 0.72, "PBEsol": 0.59, "rev-vdW-DF2": 0.63, "HSE06+D3(BJ)": 0.74}, "binding per atom, against lone adatoms": {"r²SCAN+rVV10": 0.78, "PBEsol": 0.77, "rev-vdW-DF2": 0.68, "HSE06+D3(BJ)": 0.7}, "binding of the last atom, against a lone adatom": {"r²SCAN+rVV10": 1.58, "PBEsol": 1.59, "rev-vdW-DF2": 1.4}, "binding per atom, against free atoms": {"r²SCAN+rVV10": 1.69, "PBEsol": 1.74, "rev-vdW-DF2": 1.62, "HSE06+D3(BJ)": 1.8}, "binding against two clusters, of 2 and 2 atoms": {"r²SCAN+rVV10": 1.9, "PBEsol": 1.95, "rev-vdW-DF2": 1.74, "HSE06+D3(BJ)": 1.53}}, "agreement_on_the_sign": {"heaped less flat, for the whole cluster (positive if flat is lower)": "all 4 methods agree", "binding per atom, against lone adatoms": "all 4 methods agree"}, "structures_in_r²SCAN+rVV10": {"surface_cell_ang": [[13.2, 0.0], [6.6, 11.43]], "flat": {"shape": "planar", "raised_atoms": 0, "distances_between_neighbours_ang": [2.96, 2.96, 3.0, 3.0], "each_atom's_nearest_in_the_slab_ang": ["Se 3.16", "Se 2.96", "Se 2.97", "Se 2.91"], "heights_over_the_clean_slab's_highest_atom_but_H_ang": [2.86, 2.85, 2.85, 2.89], "largest_move_of_a_slab_atom_but_H_ang": 0.05, "bader_charge_e": 0.46, "atoms'_Hirshfeld_moments_muB": [0.0, 0.0, 0.0, 0.0], "moment_of_the_cell_muB": 0.0, "highest_filled_and_lowest_empty_level_on_the_mesh_from_the_vacuum_eV": [-4.16, -3.59], "binding_within_the_cluster_lifted_off_and_frozen_eV": 5.11, "binding_of_that_frozen_cluster_to_the_slab_eV": 1.65, "distance_to_its_periodic_image_ang": 9.1, "atoms_from_its_middle_ang": ["In -1.85 -1.06 -0.01", "In 1.01 -1.81 -0.01", "In -1.04 1.79 -0.01", "In 1.88 1.07 0.02"], "nearest_slab_atoms_ang": ["Se 1.91 1.10 -2.88", "Se 0.29 -1.72 -2.88", "Se -1.35 1.11 -2.88", "Se -3.00 -1.73 -2.87"]}, "heaped": {"shape": "three-dimensional", "raised_atoms": 1, "distances_between_neighbours_ang": [2.73, 3.18, 3.18, 3.21, 3.24], "each_atom's_nearest_in_the_slab_ang": ["Se 3.02, Se 3.44, Se 3.46", "Se 5.14", "Se 2.98", "Se 3.00"], "heights_over_the_clean_slab's_highest_atom_but_H_ang": [2.65, 4.92, 2.77, 2.76], "largest_move_of_a_slab_atom_but_H_ang": 0.04, "bader_charge_e": 0.5, "atoms'_Hirshfeld_moments_muB": [0.0, 0.0, 0.0, 0.0], "moment_of_the_cell_muB": 0.0, "highest_filled_and_lowest_empty_level_on_the_mesh_from_the_vacuum_eV": [-4.04, -3.57], "binding_within_the_cluster_lifted_off_and_frozen_eV": 4.65, "binding_of_that_frozen_cluster_to_the_slab_eV": 1.39, "distance_to_its_periodic_image_ang": 8.9, "atoms_from_its_middle_ang": ["In -1.44 -0.63 -0.62", "In -0.05 -0.03 1.65", "In 1.64 -1.65 -0.51", "In -0.16 2.31 -0.51"], "nearest_slab_atoms_ang": ["Se 0.63 -1.32 -3.29", "Se -1.02 1.55 -3.28", "Se -2.67 -1.30 -3.30"]}}, "states_in_HSE06+D3(BJ)": {"flat": {"moment_of_the_cell_muB": 0.0, "highest_filled_and_lowest_empty_level_on_the_mesh_from_the_vacuum_eV": [-4.13, -3.38]}, "heaped": {"moment_of_the_cell_muB": 0.0, "highest_filled_and_lowest_empty_level_on_the_mesh_from_the_vacuum_eV": [-4.03, -3.36]}, "clean slab": {"band_edges_from_the_vacuum_on_a_3x3_mesh_through_Gamma_eV": [-5.48, -3.44]}, "D3's_part_of_heaped_less_flat_which_can_jump_with_coordination_eV": 0.18}, "lone_adatom": {"binding_against_the_free_atom_eV": {"r²SCAN+rVV10": 0.91, "PBEsol": 0.98, "rev-vdW-DF2": 0.94, "HSE06+D3(BJ)": 1.1}, "in_r²SCAN+rVV10": {"each_atom's_nearest_in_the_slab_ang": ["Se 2.96, Se 2.97"], "heights_over_the_clean_slab's_highest_atom_but_H_ang": [2.43], "largest_move_of_a_slab_atom_but_H_ang": 0.04, "bader_charge_e": 0.45, "atoms'_Hirshfeld_moments_muB": [0.3], "moment_of_the_cell_muB": 1.0, "highest_filled_and_lowest_empty_level_on_the_mesh_from_the_vacuum_eV": [-3.47, -3.2]}}, "free_atom's_unpaired_electrons": {"r²SCAN+rVV10": 1.0, "PBEsol": 1.0, "rev-vdW-DF2": 1.0, "HSE06+D3(BJ)": 1.0}, "clean_slab_in_r²SCAN+rVV10": {"band_edges_from_the_vacuum_on_a_3x3_mesh_through_Gamma_eV": [-5.35, -3.64]}, "other_runs": "Those of the lone adatom, the clean slab and the other references are in this pair's record of two atoms, and each smaller cluster's in its own.", "notes_on_the_results": {"doubts": ["The program questioned the state or energy of the heaped cluster in HSE06+D3(BJ) (dispersion_reference_change)."]}, "run_times": ["relaxations with a learned potential, and not DFT, 5 runs (52 atoms): 1 to 5 s each on one shared H100.", "search for a cluster's structures on the learned potential PET-MAD-S v1.6.0 (52 atoms): 161 s on 8 vCPUs (Intel Xeon).", "search for a cluster's structures on the learned potential PET-OMat-S v1.0.0 (52 atoms): 149 s on 8 vCPUs (Intel Xeon).", "r²SCAN+rVV10 points of a first look at a cluster, in the DFT code, 9 runs (52 atoms): 86 to 564 s each on 8 vCPUs (AMD EPYC, AMD EPYC 9755, Intel Xeon).", "r²SCAN+rVV10 points of a first look at a cluster (first steps chosen on PET-MAD-S v1.6.0, corrected to them), in the DFT code, 5 runs (52 atoms): 105 to 451 s each on 8 vCPUs (AMD EPYC, Intel Xeon).", "r²SCAN+rVV10 points of a first look at a cluster (first steps chosen on PET-OMat-S v1.0.0, corrected to them), in the DFT code, 5 runs (52 atoms): 117 to 343 s each on 8 vCPUs (AMD EPYC, Intel Xeon).", "r²SCAN+rVV10 points that relax a cluster (first steps chosen on PET-MAD-S v1.6.0, corrected to them), in the DFT code (52 atoms): 98 s on 8 vCPUs (Intel Xeon).", "r²SCAN+rVV10 points that relax a cluster, in the DFT code, 5 runs (52 atoms): 22 to 374 s each on 8 vCPUs (AMD EPYC, Intel Xeon).", "r²SCAN+rVV10 points that relax a cluster (first steps chosen on PET-OMat-S v1.0.0, corrected to them), in the DFT code, 2 runs (52 atoms): 60 to 182 s each on 8 vCPUs (AMD EPYC, AMD EPYC 9755).", "r²SCAN+rVV10 points that relax a cluster, with the search for lower states (first steps chosen on PET-MAD-S v1.6.0, corrected to them), in the DFT code (52 atoms): 468 s on 16 vCPUs (Intel Xeon).", "r²SCAN+rVV10 points that relax a cluster, with the search for lower states, in the DFT code, 3 runs (52 atoms): 521 to 971 s each on 16 vCPUs (Intel Xeon).", "PBEsol points that relax a cluster, with the search for lower states (first steps chosen on PET-MAD-S v1.6.0, corrected to them), in the DFT code (52 atoms): 126 s on 16 vCPUs (AMD EPYC).", "rev-vdW-DF2 points that relax a cluster, with the search for lower states (first steps chosen on PET-MAD-S v1.6.0, corrected to them), in the DFT code (52 atoms): 293 s on 16 vCPUs (AMD EPYC 9755).", "HSE06+D3(BJ) single point of a cluster on its slab, with the search for lower states, in the DFT code, 2 runs (52 atoms): 2,001 to 2,638 s each on 32 vCPUs (AMD EPYC 9755, Intel Xeon).", "r²SCAN+rVV10 single points of a cluster lifted off its slab, with the search for lower states, in the DFT code, 2 runs (4 atoms): 184 to 257 s each on 8 vCPUs (AMD EPYC 9755, Intel Xeon).", "PBEsol points that relax a cluster, with the search for lower states, in the DFT code (52 atoms): 108 s on 16 vCPUs (AMD EPYC).", "rev-vdW-DF2 points that relax a cluster, with the search for lower states, in the DFT code (52 atoms): 362 s on 16 vCPUs (AMD EPYC)."]}